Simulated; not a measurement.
{"series": "Thermal ALD from RuF5 and AlH(CH3)2", "what_changes": "the film or its face", "about": "These values are gathered from the members' own records, and the series may have further members that aren't given here. A pair of members is compared in the methods that have both. The methods disagree on it if two put it in opposite orders, each by more than any stated margin, and it's otherwise too close to tell if one is within that margin. Signs are counted likewise. A percentage is null where the mean size is within the margin. Agreement between methods doesn't show that they're right.", "quantities": [{"quantity": "the width of the film's window of self-limited growth up to 400 °C, in K (25 for each temperature in it)", "methods_and_checks": ["Our own mean-field simulations of thermal ALD on one face of the film, every 25 °C from 50 to 650 °C, with rate constants from plane-wave DFT: rev-vdW-DF2's structures and vibrations, and each functional's single points. Doses are 10 Pa of the precursor for 2 s and 100 Pa of each co-reactant for 10 s. optB88-vdW is close kin to rev-vdW-DF2, and RPBE has no dispersion, which can give a molecule a false barrier to landing. The model has only the film's own surface and buries free carbon only where a quantity says so, so it can miss the decomposition that ends a real window. It assumes that by-products never return, so that an uphill cycle can run, that a dose of Si or B limits itself, and that just one layer of a compound film can react in a cycle, and mixes freely. It also assumes that H and a co-reactant's own species don't crowd the precursor's, though in DFT's layers they do. Many windows rest on that, so a note gives rev-vdW-DF2's value with shared crowding where it differs. Each cycle has its own list of steps, whose choice can change a carbon-bearing precursor's growth hundreds of times, and decide whether there is any. A full layer can jam, since a step's products need their whole size in it, which can give a false lack of growth. Growth can be very sensitive to those sizes: making one residue 7% smaller cut one cycle's a hundredfold, and giving fragments that differ only in H their own sizes, in place of one, moved some onsets by over 200 K, in several functionals alike. Growth counts as the film's where it's near its composition, the precursor doesn't go on depositing with its residues, and no one foreign solid stays favoured, with over one atom a nm² of its foreign elements on the face, through all the doses (in unlimited growth, the precursor's) of the last cycle, or of most of the last ones where they swing. One usually is after some dose, so a real film may be impure. Growth doesn't count as self-limited where a longer dose of the precursor, or of a co-reactant with Al or Zn, was found to raise the deposit steeply, to several layers. All four functionals put every checked deposition from a halide, a carbonyl or RuO4 too far uphill, by about half of its enthalpy's mean size, so a lack of growth, or etching, may be false even where they agree. This model missed our pass mark against published processes (70% of each outcome right, and temperatures within 50 K, better than guessing their median and 75% in order). So did an earlier version, whose cases guided its changes. It ran at its own doses, on flat faces, and is fitted to no case, but wasn't built blind to any. Growth counted, self-limited or not, at any temperature that the paper tried, unless one foreign solid stayed favoured. The figures are rev-vdW-DF2's. Its new cases are too few for a pass. Of 6 processes that grew the metal, it grew it in 3, but all of those are just old cases with one more dose. In 6 that grew an oxide or a nitride, it grew no metal, but nothing else either. For 7 precursors, its temperatures of decomposition were a mean 219 K from the published ones (42% of the absolute temperature; +162 K with its sign), or 120 K (23%; +40 K) if their carbon can become graphite, against 85 K for guessing their median. Many of the published ones are only upper bounds, and one is disputed. On the old cases, which are no test of the changes, it grew the metal in 19 of the 24 that did (RPBE in 4, and rev-vdW-DF2 in 2 if every adsorbate crowds every other), and wrongly in 3 of the 11 that didn't. It was off by 78 K (16%; +58 K) in 18 lowest reported temperatures of growth, against 47 K for guessing, and by 267 K (50%; +255 K) in 8 of decomposition, or 126 K (24%; +37 K) with graphite, against 86 K. Temperatures outside 50 to 650 °C count as those ends, and without graphite 9 of the 15 precursors didn't decompose below 650 °C. Most of the processes that grew the metal burn the ligands of Ru, Rh or Ir, and none confirms the model's growth from a chloride, or of a silicide or an aluminide. The model also missed our pass mark on published processes for Co, Cu, Ni, Pt, W and four nitrides, with no silicide or aluminide among them. They were listed beforehand, but the model was then changed after runs on closely related cycles, and a few weren't calculated. In rev-vdW-DF2 it grew the metal in 13 of 15 that did (7 if every adsorbate crowds every other, and 4 in RPBE), though two of those were only a Cu precursor's own decomposition. The count stayed at 13 until more of nitrogen's steps were added, which made it 14, but that came after these results had been seen, so the gain is no test. It grew the metal in just 2 of 12 more that had been set aside as poorer tests. It grew a conducting nitride in 2 of 10 that did, and only from 450 °C. Of 28 that gave an oxide, another nitride or nothing, it wrongly grew the conductor in 11 (4 with that crowding), and nothing in 14. With O₂ or O₃ as the only co-reactant, all 12 processes of Co, Cu, Ni and W really gave oxides, but it gave the metal in 7. It was off by a mean 122 K (23% of the absolute temperature; +89 K with its sign) in 11 lowest reported temperatures of growth, most of all on the nitrides, against 79 K for guessing their median. In 11 temperatures of decomposition, many only bounds and none on Cu or Ni, it was off by 264 K (51%; +264 K), or 135 K (26%; +84 K) with graphite, against 66 K. Those figures count as 650 °C the 2 that didn't grow below that, and the 7 that didn't decompose (1 with graphite)."], "members": [{"member": "RuAl(100)", "note": "AlF or AlF3 or RuF4 (which is assumed to be as volatile as RhF4) leaves as fast as its vapour pressure in the model allows at 100 to 150 and 375 to 475 °C in rev-vdW-DF2; 175 to 250 and 450 to 650 °C in r²SCAN+rVV10; 150 to 225 and 400 to 550 °C in optB88-vdW. That rate is an upper bound, and the pressure can be several powers of ten off, so any etching, onset or end of growth there is unsure. At 50 to 100 and 350 to 375 °C in rev-vdW-DF2; 125 and 225 °C in r²SCAN+rVV10; 200 and 375 to 400 °C in optB88-vdW the cycles don't settle, but swing, and their mean is given. Such swings need the model's uniform layer, and may not be real. In rev-vdW-DF2 at 250 and 350 to 400 °C a dose converts or removes nearly all of the main solid in the one layer within reach, so with a deeper reach it might go on. Near or below the simulated amounts of F*, DFT's layers rebuild the face or react, so their saturation is unsure, and a real face may go on reacting.", "rev-vdW-DF2": 0.0, "r²SCAN+rVV10": 0.0, "optB88-vdW": 0.0, "RPBE": 0.0}, {"member": "RuAl(110)", "note": "No calculated solid limits how fast AlHF2 can leave, so that volatility is assumed. AlF or AlF3 leaves as fast as its vapour pressure in the model allows at 300 to 500 °C in rev-vdW-DF2; 425 to 650 °C in r²SCAN+rVV10; 250, 300 to 350 and 400 to 550 °C in optB88-vdW; 150 to 225 °C in RPBE. That rate is an upper bound, and the pressure can be several powers of ten off, so any etching, onset or end of growth there is unsure. At 300 °C in rev-vdW-DF2; 300 and 375 to 400 °C in optB88-vdW the cycles don't settle, but swing, and their mean is given. Such swings need the model's uniform layer, and may not be real. In rev-vdW-DF2 at 300 to 400 °C a dose converts or removes nearly all of the main solid in the one layer within reach, so with a deeper reach it might go on.", "rev-vdW-DF2": 0.0, "r²SCAN+rVV10": 0.0, "optB88-vdW": 0.0, "RPBE": 0.0}], "agreement": {"margin": 25.0, "all methods but RPBE": {"on_each_member's_sign": {"agree": 0, "disagree": 0, "too_close_to_tell": 2}, "on_each_pair's_order": {"agree": 0, "disagree": 0, "too_close_to_tell": 1}}, "all methods": {"on_each_member's_sign": {"agree": 0, "disagree": 0, "too_close_to_tell": 2}, "on_each_pair's_order": {"agree": 0, "disagree": 0, "too_close_to_tell": 1}}, "r²SCAN+rVV10 against rev-vdW-DF2": {"on_each_member's_sign": {"agree": 0, "disagree": 0, "too_close_to_tell": 2}, "on_each_pair's_order": {"agree": 0, "disagree": 0, "too_close_to_tell": 1}, "mean_difference": 0.0, "mean_absolute_difference_as_percent_of_the_mean_size": null, "mean_absolute_difference_in_changes_between_members_as_percent_of_their_mean_size": null}, "optB88-vdW against rev-vdW-DF2": {"on_each_member's_sign": {"agree": 0, "disagree": 0, "too_close_to_tell": 2}, "on_each_pair's_order": {"agree": 0, "disagree": 0, "too_close_to_tell": 1}, "mean_difference": 0.0, "mean_absolute_difference_as_percent_of_the_mean_size": null, "mean_absolute_difference_in_changes_between_members_as_percent_of_their_mean_size": null}, "RPBE against rev-vdW-DF2": {"on_each_member's_sign": {"agree": 0, "disagree": 0, "too_close_to_tell": 2}, "on_each_pair's_order": {"agree": 0, "disagree": 0, "too_close_to_tell": 1}, "mean_difference": 0.0, "mean_absolute_difference_as_percent_of_the_mean_size": null, "mean_absolute_difference_in_changes_between_members_as_percent_of_their_mean_size": null}}}]}